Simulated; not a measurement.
{"property": "how strain changes a point defect's energies", "host": "wurtzite AlN", "formula": "AlN", "defect": "Zn on a site of Al paired with an interstitial H", "symbol": "Zn_Al–H_i", "method": "Plane-wave PAW DFT, in a supercell of 300 sites with one k-point at Γ, Gaussian smearing of 0.01 eV and no symmetry, at 0 K and without vibrations, dispersion or spin–orbit coupling. Each charge starts from its own lowest site, structure and spin, which a search of many sites, rebonded shapes and random moves had found in r²SCAN and HSE06, without strain and with an older build. HSE06 relaxed the atoms to 0.005 eV/Å without strain, and to 0.01 at each strain of the series. DD-r²SCAN, r²SCAN and HSEsol each moved the atoms again, without strain. Each method has its own lattice and elastic constants, and its cutoff's middle is 510 eV in HSE06, 570 eV in DD-r²SCAN, 570 eV in r²SCAN and 570 eV in HSEsol. DD-r²SCAN is a dielectric-dependent global hybrid on r²SCAN, whose 23.6% of exact exchange is the inverse of r²SCAN's optical permittivity. G₀W₀ gives only the slope of the host's gap, on r²SCAN's orbitals and lattice and among 6×6×2 k-points, and warned that its gap or screening isn't converged. Each relaxed cell was searched for lower electronic states, with an open shell's net spin held. A strained one starts from the unstrained structure and magnetic order, so another form may come lower under strain. Dipoles come from the stress less the perfect supercell's, averaged over the defect's own symmetry. Charged formation energies have Kumagai and Oba's correction, with r²SCAN's static permittivity and its slope in the strain. Their dipoles take the band edge's own slope, in place of the program's estimated offset.", "known_error": "Against measurements, and as a share of their mean size, HSE06 missed the volumes of 12 dopants in Si, Ge, GaAs and diamond by 20% on average, the pressure shifts of 16 levels in Si, Ge, GaAs and InP by 19%, and the traceless dipoles of 6 defects in Si and diamond by 26%, with every clear sign right. Most of those levels' shifts are largely the band's own. No other host was checked, and so no oxide or nitride.", "definitions": "Strain and stress are positive in tension. The conventional cell's a lies along x and its b in the plane of x and y, and tensors are listed as xx, yy, zz, yz, xz and xy. The elastic dipole is minus the formation energy's slope in the strain, with the atoms' chemical potentials fixed. The relaxation volume is that energy's slope in the pressure, where 1 Å³ is 6.24 meV/GPa. It's the crystal's change of volume at a fixed number of sites. An atom's listed neighbours are only its nearest, and may leave out bonds that are over about a tenth longer. A charged defect's values depend on where its electrons go, and have the Fermi level tied to the valence band's top unless they name the conduction band. Where a strain splits either edge, dipoles and slopes take its mean, while the series takes the highest valence state and the lowest conduction one. Under biaxial strain the crystal is a film on the named plane with a free face, and under uniaxial stress a bar along the named direction with free sides, both by linear elasticity. Slopes are for the printed orientation under each equivalent plane or direction. The series takes at each sign the one that lowers the energy most, as if the defect could turn. Each charge is oriented and turned by itself, so the difference of two charges' printed slopes needn't be a level's. The values hold only for the printed form and its copies under the host's symmetry. Any form on an unlike site or along an unlike bond (basal instead of along c, or the reverse) wasn't strained, though it can lie close in energy and have slopes of the other sign.", "notes": ["At the charge -2: In the search this pair lay above its separated parts at every Fermi level, so it isn't bound, and would last only while they can't move.", "r²SCAN has no value for the charge +1, since a carrier spread over the supercell."], "host_crystal": {"space_group": "P6_3mc", "a_b_c_Å": {"HSE06": [3.105, 3.105, 4.968], "DD-r²SCAN": [3.094, 3.094, 4.951], "r²SCAN": [3.107, 3.107, 4.979], "HSEsol": [3.093, 3.093, 4.946]}, "volume_per_atom_Å3": {"HSE06": 10.37, "DD-r²SCAN": 10.26, "r²SCAN": 10.41, "HSEsol": 10.25}, "bulk_modulus_GPa": {"HSE06": 212, "DD-r²SCAN": 220, "r²SCAN": 210, "HSEsol": 217}, "elastic_constants_in_HSE06_GPa": {"C11": 406, "C12": 140, "C13": 110, "C33": 381, "C44": 123, "C66": 133}, "band_gap_eV": {"HSE06": 5.62, "DD-r²SCAN": 6.79, "r²SCAN": 4.91, "HSEsol": 5.69}, "gap_under_pressure_meV_per_GPa": {"HSE06": 43.7, "DD-r²SCAN": 43.8, "r²SCAN": 42.1, "HSEsol": 42.6, "G₀W₀": 47.5}, "dipole_to_add_per_unit_charge_for_the_conduction_band_in_HSE06_eV": [12.2, 12.2, 4.4, 0.0, 0.0, 0.0]}, "states": [{"charge": 1, "net_spin_μB": 1, "structure_in_HSE06": {"point_group_within_0.04_Å": "m", "in_words": "One Zn has 1 H at 1.85 Å, 3 N at 1.89 to 2.04 Å and 2 Al at 2.63 Å, and lies 0.70 Å from a site of Al, which in the perfect crystal has 4 neighbours at a mean 1.89 Å. One H lies between the sites, with 1 N at 1.01 Å. The largest moments, in μB, are 0.43 on N.", "nearest_atoms_Å": ["Zn 0.06 0.03 -0.92", "H -0.06 -0.03 0.92", "N -0.03 -0.02 1.93", "N 1.64 -1.01 -0.89", "N -0.06 1.92 -0.89", "N -1.71 -0.99 -0.89", "Al 1.60 -0.97 -2.79", "Al -0.04 1.87 -2.79"]}, "Bader_charges_and_volumes_in_HSE06": "Zn +1.07 e and 9.9 Å³; H +0.28 e and 2.6 Å³; the perfect host's Al +2.48 e and 3.7 Å³; the perfect host's N -2.48 e and 17.0 Å³", "elastic_dipole_eV": {"HSE06": [4.9, 7.9, 20.3, -0.3, -0.5, -2.6], "DD-r²SCAN": [5.6, 8.4, 20.4, -0.4, -0.7, -2.5], "HSEsol": [4.3, 7.4, 20.1, -0.3, -0.5, -2.6]}, "relaxation_volume_Å3": {"HSE06": 8.8, "DD-r²SCAN": 8.7, "HSEsol": 8.3}, "relaxation_volume_with_the_Fermi_level_at_the_conduction_band_Å3": {"HSE06": 15.8, "DD-r²SCAN": 15.8, "HSEsol": 15.1}, "slopes_of_the_formation_energy": {"meV_per_%_of_biaxial_strain": {"(0 0 1)": {"HSE06": -10, "DD-r²SCAN": -24, "HSEsol": 5}}, "meV_per_%_of_strain_under_uniaxial_stress": {"[1 0 0], [1 1 0]": {"HSE06": 15, "DD-r²SCAN": 10, "HSEsol": 22}, "[0 1 0]": {"HSE06": -42, "DD-r²SCAN": -45, "HSEsol": -38}}}}, {"charge": 0, "net_spin_μB": 0, "structure_in_HSE06": {"point_group_within_0.1_Å": "3m", "in_words": "One Zn has 1 H at 1.80 Å, 3 N at 1.94 Å and 3 Al at 2.66 Å, and lies 0.63 Å from a site of Al, which in the perfect crystal has 4 neighbours at a mean 1.89 Å. One H lies between the sites, with 1 N at 1.01 Å.", "nearest_atoms_Å": ["Zn 0.00 0.00 -0.90", "H 0.00 0.00 0.90", "N 0.00 0.00 1.91", "N 1.68 -0.97 -0.92", "N -1.68 -0.97 -0.92", "N 0.00 1.94 -0.92", "Al 1.61 -0.93 -2.80", "Al -1.61 -0.93 -2.80", "Al 0.00 1.86 -2.80"]}, "Bader_charges_and_volumes_in_HSE06": "Zn +1.05 e and 9.8 Å³; H +0.28 e and 2.5 Å³", "elastic_dipole_eV": {"HSE06": [9.6, 9.6, 13.4, 0.0, 0.0, 0.0], "DD-r²SCAN": [9.7, 9.7, 13.5, 0.0, 0.0, 0.0], "r²SCAN": [9.1, 9.1, 13.1, 0.0, 0.0, 0.0], "HSEsol": [9.3, 9.3, 13.0, 0.0, 0.0, 0.0]}, "relaxation_volume_Å3": {"HSE06": 8.3, "DD-r²SCAN": 8.1, "r²SCAN": 8.1, "HSEsol": 7.9}, "slopes_of_the_formation_energy": {"meV_per_%_of_biaxial_strain": {"(0 0 1)": {"HSE06": -114, "DD-r²SCAN": -119, "r²SCAN": -111, "HSEsol": -108}}, "meV_per_%_of_strain_under_uniaxial_stress": {"[1 0 0], [1 1 0], [0 1 0]": {"HSE06": -41, "DD-r²SCAN": -42, "r²SCAN": -39, "HSEsol": -38}}}}, {"charge": -2, "net_spin_μB": 0, "structure_in_HSE06": {"point_group_within_0.1_Å": "m", "in_words": "One Zn has 4 N at 2.02 to 2.04 Å, and lies on a site of Al, which in the perfect crystal has 4 neighbours at a mean 1.89 Å. One H lies between the sites, with 3 Al at 1.74 to 1.75 Å.", "nearest_atoms_Å": ["Zn -0.77 0.45 0.94", "H 0.77 -0.45 -0.94", "Al 2.19 -1.26 -1.52", "Al 0.77 1.21 -1.51", "Al -0.66 -1.27 -1.51", "N 0.88 1.44 0.35", "N -0.81 -1.48 0.35", "N -2.44 1.41 0.29", "N -0.79 0.45 2.98"]}, "Bader_charges_and_volumes_in_HSE06": "Zn +1.10 e and 10.0 Å³; H -0.85 e and 5.6 Å³", "elastic_dipole_eV": {"HSE06": [16.8, 17.0, 2.3, -0.2, 0.3, 0.1], "DD-r²SCAN": [17.2, 17.3, 2.4, -0.2, 0.4, 0.2], "r²SCAN": [16.1, 16.3, 1.7, -0.2, 0.4, 0.2], "HSEsol": [16.5, 16.7, 1.4, -0.2, 0.3, 0.1]}, "relaxation_volume_Å3": {"HSE06": 8.6, "DD-r²SCAN": 8.5, "r²SCAN": 8.2, "HSEsol": 8.0}, "relaxation_volume_with_the_Fermi_level_at_the_conduction_band_Å3": {"HSE06": -5.4, "DD-r²SCAN": -5.6, "r²SCAN": -5.3, "HSEsol": -5.6}, "slopes_of_the_formation_energy": {"meV_per_%_of_biaxial_strain": {"(0 0 1)": {"HSE06": -325, "DD-r²SCAN": -331, "r²SCAN": -314, "HSEsol": -324}}, "meV_per_%_of_strain_under_uniaxial_stress": {"[1 0 0], [0 1 0]": {"HSE06": -114, "DD-r²SCAN": -117, "r²SCAN": -111, "HSEsol": -113}, "[1 1 0]": {"HSE06": -117, "DD-r²SCAN": -120, "r²SCAN": -114, "HSEsol": -116}}}}], "levels": [{"transition": "(+1/0)", "above_the_valence_band_eV": {"HSE06": 0.09, "DD-r²SCAN": 0.53, "HSEsol": 0.06}, "growth_of_its_distance_from_the_valence_band_meV_per_GPa": {"HSE06": -3, "DD-r²SCAN": -4, "HSEsol": -2}, "growth_of_its_distance_from_the_conduction_band_meV_per_GPa": {"HSE06": 47, "DD-r²SCAN": 48, "HSEsol": 45}}, {"transition": "(0/-2)", "above_the_valence_band_eV": {"HSE06": 4.06, "DD-r²SCAN": 4.57, "r²SCAN": 3.47, "HSEsol": 4.07}, "growth_of_its_distance_from_the_valence_band_meV_per_GPa": {"HSE06": 1, "DD-r²SCAN": 1, "r²SCAN": 0, "HSEsol": 0}, "growth_of_its_distance_from_the_conduction_band_meV_per_GPa": {"HSE06": 43, "DD-r²SCAN": 43, "r²SCAN": 42, "HSEsol": 42}}], "agreement_of_the_methods": "Each of the defect's volumes and slopes has 3 to 4 methods. Of the 15 that aren't close to zero, they differ on the sign of 1 (the biaxial slope for the charge +1 on (0 0 1)), and their range is a median 6% of the largest size.", "series_in_HSE06": {"hydrostatic_pressure": {"volume_change_%": [-1.5, 0.0, 1.5], "pressure_GPa": [3.27, 0.0, -3.08], "band_gap_eV": [5.761, 5.623, 5.485], "charge_+1": {"change_in_formation_energy_meV": [176, 0, -173], "the_same_at_the_conduction_band_meV": [314, 0, -311], "mean_distance_from_Zn_to_its_1_nearest_H_Å": [1.829, 1.848, 1.868], "mean_distance_from_H_to_its_1_nearest_N_Å": [1.006, 1.008, 1.009]}, "charge_0": {"change_in_formation_energy_meV": [167, 0, -164], "mean_distance_from_Zn_to_its_1_nearest_H_Å": [1.781, 1.799, 1.818], "mean_distance_from_H_to_its_1_nearest_N_Å": [1.006, 1.007, 1.009]}, "charge_-2": {"change_in_formation_energy_meV": [168, 0, -170], "mean_distance_from_Zn_to_its_4_nearest_N_Å": [2.015, 2.026, 2.038], "mean_distance_from_H_to_its_3_nearest_Al_Å": [1.742, 1.748, 1.753]}, "(+1/0)_above_the_valence_band_eV": [0.083, 0.092, 0.101], "(0/-2)_above_the_valence_band_eV": [4.053]}, "biaxial_strain_on_(0 0 1)": {"strain_%": [-2.0, -1.0, 0.0, 1.0, 2.0], "stress_GPa": [-10.51, -5.05, 0.0, 4.65, 8.92], "volume_change_per_unit_strain": 1.42, "band_gap_eV": [6.014, 5.84, 5.623, 5.405, 5.189], "rise_of_the_valence_top_beyond_its_mean_slope_meV": [28, -2, 0, -4, -15], "charge_+1": {"change_in_formation_energy_meV": [24, 2, 0, -21, -61], "the_same_at_the_conduction_band_meV": [415, 219, 0, -238, -494], "mean_distance_from_Zn_to_its_1_nearest_H_Å": [1.837, 1.842, 1.848, 1.853, 1.857], "mean_distance_from_H_to_its_1_nearest_N_Å": [1.006, 1.007, 1.008, 1.008, 1.009]}, "charge_0": {"change_in_formation_energy_meV": [230, 115, 0, -114, -227], "mean_distance_from_Zn_to_its_1_nearest_H_Å": [1.793, 1.796, 1.799, 1.802, 1.805], "mean_distance_from_H_to_its_1_nearest_N_Å": [1.006, 1.007, 1.007, 1.008, 1.008]}, "charge_-2": {"change_in_formation_energy_meV": [576, 326, 0, -324, -640], "mean_distance_from_Zn_to_its_4_nearest_N_Å": [2.003, 2.014, 2.026, 2.039, 2.052], "mean_distance_from_H_to_its_3_nearest_Al_Å": [1.723, 1.735, 1.748, 1.76, 1.772]}, "(+1/0)_above_the_valence_band_eV": [0.298, 0.205, 0.092, -0.001, -0.074], "notes": ["At +1% and +2%, (+1/0) lies in the valence band, so the charge +1 isn't stable in the gap there, though the supercell holds it."]}, "uniaxial_stress_along_[1 0 0]_unless_another_is_named": {"strain_%": [-1.0, 0.0, 1.0], "stress_GPa": [-3.53, 0.0, 3.35], "volume_change_per_unit_strain": 0.51, "band_gap_eV": [5.698, 5.623, 5.544], "charge_+1": {"direction": ["[1 0 0]", null, "[0 1 0]"], "change_in_formation_energy_meV": [-29, 0, -43], "the_same_at_the_conduction_band_meV": [47, 0, -122], "mean_distance_from_Zn_to_its_1_nearest_H_Å": [1.844, 1.848, 1.849], "mean_distance_from_H_to_its_1_nearest_N_Å": [1.007, 1.008, 1.008]}, "charge_0": {"change_in_formation_energy_meV": [39, 0, -42], "mean_distance_from_Zn_to_its_1_nearest_H_Å": [1.798, 1.799, 1.8], "mean_distance_from_H_to_its_1_nearest_N_Å": [1.007, 1.007, 1.008]}, "charge_-2": {"direction": ["[1 0 0]", null, "[1 1 0]"], "change_in_formation_energy_meV": [113, 0, -118], "mean_distance_from_Zn_to_its_4_nearest_N_Å": [2.022, 2.026, 2.031], "mean_distance_from_H_to_its_3_nearest_Al_Å": [1.743, 1.748, 1.753]}, "(+1/0)_above_the_valence_band_eV": [0.16, 0.092, 0.093]}}, "run_times": ["HSE06 relaxation and search for lower states of the perfect supercell, in the DFT code (300 atoms): 30 s on one H100.", "HSE06 relaxation and search for lower states, in the DFT code, 3 runs (301 atoms): 35 to 42 s each on one H100.", "HSE06 relaxations and searches for lower states under strain of the perfect supercell, in the DFT code, 5 runs (300 atoms): 50 to 97 s each on one H200.", "HSE06 relaxations and searches for lower states under strain, in the DFT code, 3 runs (301 atoms): 208 to 250 s each on one H100.", "DD-r²SCAN relaxation and search for lower states of the perfect supercell, in the DFT code (300 atoms): 43 s on one H200.", "DD-r²SCAN relaxation and search for lower states, in the DFT code, 3 runs (301 atoms): 52 to 70 s each on one H100.", "r²SCAN relaxation and search for lower states of the perfect supercell, in the DFT code (300 atoms): 66 s on 16 vCPUs (AMD EPYC).", "r²SCAN relaxation and search for lower states, in the DFT code, 3 runs (301 atoms): 80 to 486 s each on 16 vCPUs (AMD EPYC, Intel Xeon).", "HSEsol relaxation and search for lower states of the perfect supercell, in the DFT code (300 atoms): 36 s on one H200.", "HSEsol relaxation and search for lower states, in the DFT code, 3 runs (301 atoms): 43 to 47 s each on one H100."]}